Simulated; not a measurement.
{"formula": "Cs3SnF7", "space_group": "P4/mbm", "property": "orbital make-up of the electronic states", "method": {"name": "r²SCAN, with Löwdin's projections of the states", "program": "our DFT code", "known_error": "In our tests on 61 crystals, our DFT code and VASP agreed within 0.05 eV on a centre and 1 point on a share nine times in ten, but another choice of orbitals often changes a share by 10 to 60% of itself, and typically moves a centre by 0.1 eV, or by 0.3 for an early metal's d and 0.7 for a metal's p."}, "notes": ["Our DFT code projects the states on free atoms' orbitals, made orthogonal by Löwdin's method, and our own script averages over energy, so counts and shares are approximate.", "A shell's centre is the mean energy of the middle 80% of its filled states, over all its element's atoms, and its marks are the means around their 10% and 90% points. Its count includes its share of the bonds, so a formally empty shell has one too.", "What a shell has below the lowest energy that is counted, as in the 2s bands of N, O and F, is left out, so its count can be short.", "Energies are from the valence-band top, and states are counted down to −12 eV, or −17 for Cs 5p and Sn 5s. A shell may have gaps between its marks, so its centre is a mean and needn't be a level. Weight in a distant band can pull a mark far out, and the centre too.", "The shares of the highest filled and the lowest empty state are means over any states that are degenerate with them. Those within 0.3 eV can differ, since a flatter band nearby can outweigh that state.", "The empty d shell of Cs isn't projected on, so the other atoms' shares take in part of that weight.", "These states are calculated without spin–orbit coupling, which would split Cs 5p and Sn 5p.", "The remaining notes are on the crystal's structure and ground state.", "The gap of a halide in r²SCAN is typically 25 to 35% too narrow, by our tests."], "caution": "Some of these results are doubtful; see the notes after them.", "values": {"filled_shells": {"Cs 5p": {"electrons_per_atom": 5.9, "centre_eV": -5.82, "lower_mark_eV": -6.2, "upper_mark_eV": -4.6}, "Sn 5s": {"electrons_per_atom": 0.5, "centre_eV": -7.09, "lower_mark_eV": -7.2, "upper_mark_eV": -6.3}, "Sn 5p": {"electrons_per_atom": 0.7, "centre_eV": -4.7, "lower_mark_eV": -6.0, "upper_mark_eV": -4.0}, "F 2p": {"electrons_per_atom": 5.7, "centre_eV": -2.85, "lower_mark_eV": -5.1, "upper_mark_eV": -0.7}}, "shares_within_0.3_eV_of_the_valence_band_top_percent": {"F 2p": 96, "the rest": 4}, "shares_within_0.3_eV_of_the_conduction_band_bottom_percent": {"Sn 5s": 34, "F 2p": 20, "the rest": 46}, "shares_of_the_highest_filled_state_percent": {"F 2p": 95, "the rest": 5}, "shares_of_the_lowest_empty_state_percent": {"Sn 5s": 30, "F 2p": 18, "the rest": 52}}, "structure": {"cell": {"a": 8.522, "c": 6.406}, "sites": [["Cs", "2a", 0, 0, 0], ["Cs", "4h", 0.1916, 0.6916, 0.5], ["Sn", "2d", 0, 0.5, 0], ["F", "2b", 0, 0, 0.5], ["F", "4g", 0.1636, 0.6636, 0], ["F", "8k", 0.3864, 0.8864, 0.2218]], "relaxed_in": "r²SCAN", "starting_structure": "a guess, made by putting other elements into another crystal's structure, and relaxing or resizing it with learned potentials"}, "ground_state": {"method": "r²SCAN", "program": "our DFT code", "energy_above_hull_meV_per_atom": 4, "magnetic_order": "none"}, "notes_on_the_results": {"notes": ["The highest energy at which Cs 5p holds most of the states is −5.28 eV, and the next band begins 0.55 eV above that.", "The rest of the states lies in shells that aren't named, such as most elements' outer s, or in no orbital, as between the atoms. At the conduction-band bottom it is so large that the named shells are a poor description. Most metals' empty p shells aren't projected on, so their neighbours' counts and shares take in part of that weight."]}, "run_times": {"this_property": ["Our DFT code, r²SCAN single point with density of states (22 atoms, 36 k-points, 441-point k-mesh for the density of states): 33 s on 16 vCPUs (Intel Xeon)."]}}